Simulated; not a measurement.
{"formula": "Y11Nb3O24", "space_group": "P1", "property": "surface energy and band edges", "of": {"face": "(2 -1 1)", "terminations": ["2 O, with 6 O at 0.26 Å beneath it as cut", "O, with 2 O at 0.18 Å, O at 0.34 Å and 2 O at 0.44 Å beneath it as cut"]}, "method": {"name": "r²SCAN on a slab, with HSE06 for the band edges that are marked so", "program": "dft", "known_error": "We haven't tested such a face's values against measurement."}, "notes": ["The cut breaks 10.6 Y–O (2.17 to 2.58 Å) and 3.5 Nb–O (1.94 to 2.05 Å) bonds per nm², for the two new faces together.", "The slab's two sides differ, so its energy and stress are their means, and any pair of numbers is in the order of the terminations.", "The slab is bare and stoichiometric. A learned potential (PET-OMat) chose its cut and starting positions, from which r²SCAN relaxed it, with its middle held. A reconstruction may have been missed.", "The remaining notes are on the crystal's structure and ground state.", "In a wide-gap oxide of Ti, V, Nb, Ta, Mo or W, the gap in r²SCAN is typically 0 to 15% below the measured edge of absorption, by our tests."], "caution": "Some of these results are doubtful; see the notes after them.", "values": {"mean_surface_energy_J_per_m2": 1.08, "ionisation_energy_eV": null, "electron_affinity_eV": null, "mean_tensile_surface_stress_averaged_over_directions_N_per_m": 2.2, "outer_atoms_move_out_from_slab_middle_A": [{"O": {"least": -0.2, "greatest": -0.03}}, {"O": -0.22}]}, "structure": {"cell": {"a": 8.298, "b": 8.341, "c": 8.4, "alpha": 70.84, "beta": 72.43, "gamma": 71.55}, "sites": [["Y", "1a", 0, 0, 0], ["Y", "1a", 0.0204, 0.8065, 0.6688], ["Y", "1a", 0.1928, 0.3597, 0.8846], ["Y", "1a", 0.2224, 0.1716, 0.547], ["Y", "1a", 0.3222, 0.9756, 0.2096], ["Y", "1a", 0.4964, 0.4984, 0.4829], ["Y", "1a", 0.5272, 0.3044, 0.1543], ["Y", "1a", 0.6888, 0.8657, 0.3792], ["Y", "1a", 0.715, 0.6658, 0.0452], ["Y", "1a", 0.8331, 0.4644, 0.6923], ["Y", "1a", 0.8868, 0.1964, 0.3512], ["Nb", "1a", 0.1001, 0.5956, 0.2815], ["Nb", "1a", 0.4001, 0.6835, 0.8271], ["Nb", "1a", 0.6059, 0.0815, 0.7666], ["O", "1a", 0.0108, 0.3782, 0.4073], ["O", "1a", 0.034, 0.2408, 0.7827], ["O", "1a", 0.0963, 0.1706, 0.1104], ["O", "1a", 0.1175, 0.0065, 0.4537], ["O", "1a", 0.1865, 0.802, 0.1727], ["O", "1a", 0.2107, 0.8894, 0.7831], ["O", "1a", 0.2713, 0.5255, 0.0262], ["O", "1a", 0.2862, 0.5992, 0.6936], ["O", "1a", 0.3163, 0.4416, 0.3597], ["O", "1a", 0.3969, 0.2278, 0.6747], ["O", "1a", 0.4436, 0.0749, 0.354], ["O", "1a", 0.4725, 0.1635, 0.9811], ["O", "1a", 0.5074, 0.8576, 0.8767], ["O", "1a", 0.5357, 0.7502, 0.2789], ["O", "1a", 0.5816, 0.6678, 0.6145], ["O", "1a", 0.6076, 0.5138, 0.9248], ["O", "1a", 0.6816, 0.417, 0.2542], ["O", "1a", 0.6988, 0.2913, 0.6364], ["O", "1a", 0.7441, 0.9874, 0.5636], ["O", "1a", 0.777, 0.0915, 0.1902], ["O", "1a", 0.8136, 0.9446, 0.8689], ["O", "1a", 0.9042, 0.7136, 0.1715], ["O", "1a", 0.9418, 0.5673, 0.8504], ["O", "1a", 0.9678, 0.6764, 0.486]], "relaxed_in": "r²SCAN", "starting_structure": "a guess, made by putting other elements into another crystal's structure, and relaxing or resizing it with learned potentials", "slab": {"atoms": 228, "thickness_A": 17.9, "surface_cell": {"a": 12.84, "b": 13.64, "gamma": 76.1}}}, "ground_state": {"method": "r²SCAN", "program": "dft", "energy_above_hull_meV_per_atom": 0, "magnetic_order": "none"}, "notes_on_the_results": {"notes": ["Once relaxed, the slab seems to have an electric field inside, which tilts its levels from one face to the other. So its levels are unreliable, and aren't given as values.", "Relaxing moves O atoms by up to 1.2 Å, so the values are of a face that has rearranged, and may no longer end as it was cut.", "The surface stress isn't converged with thickness: a thinner slab gives 1.8 N/m."]}, "run_times": {"this_property": ["The learned potential PET-OMat, first guess at the structure, which DFT may not use (38 atoms): 13 s on 4 vCPUs (AMD EPYC).", "The learned potential PET-OMat, screening and relaxations of candidate slabs, 8 runs: from 10 s (at most 128 atoms) to 7.3 min (at most 128 atoms, 12 faces) on 16 vCPUs (AMD EPYC), summing to 26 min.", "r²SCAN single point, 25 runs: from 20 s (38 atoms, 32 k-points) to 10 min (114 atoms, 36 k-points, cell with vacuum) on 16 vCPUs, summing to 77 min.", "r²SCAN single point, 3 runs (228 atoms, cell with vacuum): from 12 min to 24 min (both of those: 20 k-points) on 32 vCPUs (Intel Xeon), summing to 51 min.", "r²SCAN relaxation in a fixed cell, 6 runs (4 k-points, cell with vacuum): from 1.8 min (152 atoms, 5 steps) to 10 min (228 atoms, 8 steps) on 16 vCPUs (Intel Xeon), summing to 36 min.", "r²SCAN single point with band energies, 4 runs: from 28 s (38 atoms, 3×3×3 k-mesh, bands at 1 k-point) to 14 min (228 atoms, 4 k-points, bands at 14 k-points, cell with vacuum) on 16 vCPUs (Intel Xeon), summing to 38 min.", "r²SCAN single point with band energies (38 atoms, 12 k-points, bands at 1 k-point): 35 s on 4 vCPUs (Intel Xeon).", "HSE06 single point with band energies (38 atoms, 12 k-points, bands at 7 k-points): 2.1 min on 16 vCPUs (AMD EPYC).", "HSE06 single point, 3 runs (152 atoms, 1 k-point, cell with vacuum): 2.2 to 2.6 min each on 16 vCPUs (Intel Xeon), summing to 7.2 min.", "Together these used 77 vCPU-hours.", "These runs were for 7 cuts of its faces together."]}}